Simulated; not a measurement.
{"material": "P4₂/m PdS(100) on P-4m2 InGaSb₂(100) [zincblende (110)]", "family": "junctions of semiconductors and insulators", "design": {"substrate": "InGaSb2", "film": "PdS", "fit": 1}, "method": "One abrupt interface between two stoichiometric slabs in vacuum, at 0 K, with the film strained to the substrate. Indices are on the axes of each space group's standard setting. Each crystal was relaxed beforehand in r²SCAN+rVV10 in VASP. The learned potential PET-MAD ranked its faces and endings, and with D3 chose the arrangement, and but for magnetic metals and some other magnets set the film's thinning and inner displacements and each slab's far face, which DFT holds as they are. r²SCAN+rVV10 in our DFT code (PAW, 480 eV, dipole correction) relaxed up to 6 Å on each side of the interface, and the same atoms of each slab alone, for up to three pairs of endings. The values are those of the pair with the highest work of separation less the cost of its two cuts, which is the potential's less what the bare slabs gain in DFT. Band edges are those of the unstrained bulk crystals in HSE06, plus any spin–orbit shift from r²SCAN in VASP, lined up by the atoms' potentials in each slab's middle, and followed to the interface along any field there.", "check_against_measurements": {"summary": "The valence offsets were compared with published measurements on 103 pairs, whatever face was measured, and the conduction offsets on 40, many of them derived from measured gaps. They were 0.91 and 0.93 eV off (root mean square). Half of the valence offsets were within 0.38 eV, but 19 missed by over 1 eV, and the worst by 3.9 eV. Sorted afterwards, those with a face that is said to be made neutral by a partly filled plane, or with a warning of a field, did no better than predicting no change, and those with a gap of over 6 eV were about 1.2 eV off. The work and the dipole are unchecked. About a fifth of the library was added after this comparison: most of its magnets, ordered alloys and semimetals, every crystal of over 24 atoms, and those with Pr, Nd or a noble gas.", "properties": {"valence offset": {"bar": "missed, with a mean error in a change of 0.92 eV, against a bar of 0.35 and 1.76 for predicting no change", "least_change_taken_as_resolved": "0.95 eV"}, "conduction offset": {"bar": "missed, with a mean error in a change of 0.70 eV, against a bar of 0.35 and 1.42 for predicting no change", "least_change_taken_as_resolved": "0.95 eV"}}}, "warnings": ["Under this face, InGaSb₂'s ordered cell has planes with unlike shares of In and Ga, where a random alloy's are alike. So its bare levels and the values belong to this ordering and ending, and needn't be the alloy's.", "InGaSb₂ is a small ordered cell, which stands for a crystal whose mixed atoms are usually disordered. Its gap and band edges may differ from a random one's by a few tenths of an eV.", "Nothing tests how far the two crystals would react in time, or whether this interface could be grown. Other faces, endings or oxygen contents can give very different values."], "caution": "Some of these results are doubtful; see the notes after them.", "substrate": {"formula": "InGaSb2", "space_group": "P-4m2", "lattice_lengths_A": [4.445, 4.445, 6.388], "face": "(100)", "cells_in_the_ending": 1, "outer_planes_before_relaxing": "InSb, GaSb at 2.2 Å", "on_the_relaxed_bare_face": "each element's outermost atom lies at a depth of 0.0 Å for Sb, 0.7 Å for In and 2.4 Å for Ga", "hse06_gap_eV": 0.11, "r2scan_rvv10_gap_without_spin_orbit_coupling_eV": 0.06, "spin_orbit_coupling_included": true, "bare_ionisation_energy_eV": 4.44, "bare_electron_affinity_eV": 4.33}, "film": {"formula": "PdS", "space_group": "P4_2/m", "lattice_lengths_A": [6.448, 6.448, 6.615], "face": "(100)", "cells_in_the_ending": 2, "outer_planes_before_relaxing": "Pd₃, S₄ at 1.2 Å, Pd₂ at 1.6 Å, S₄ at 2.0 Å", "on_the_relaxed_bare_face": "each element's outermost atom lies at a depth of 0.0 Å for Pd and 0.2 Å for S", "note": "The lattice lengths are the unstrained crystal's, and the bare levels the strained film's.", "hse06_gap_eV": 0.88, "r2scan_rvv10_gap_without_spin_orbit_coupling_eV": 0.17, "spin_orbit_coupling_included": true, "bare_ionisation_energy_eV": 6.2, "bare_electron_affinity_eV": 5.32}, "fit": "2 cells of PdS(100) on 3 of InGaSb₂(100), with [010] along [001], in 85.2 Å² and 188 atoms; the film is strained by +0.8% and −0.9% in the plane and +0.2% along its normal", "values": {"valence_offset_eV": -1.04, "conduction_offset_eV": -0.27, "work_of_separation_J_per_m2": 1.13, "shortest_distance_across_A": 2.45, "interface_dipole_eV": 0.72, "alignment": "a broken gap (type III), with the lower conduction edge in PdS and the higher valence edge in InGaSb₂"}, "standard_errors": {"valence_offset_eV": 0.2, "conduction_offset_eV": 0.2, "interface_dipole_eV": 0.2}, "definitions": {"valence_offset_eV": "The film's valence edge less the substrate's.", "conduction_offset_eV": "The film's conduction edge less the substrate's.", "work_of_separation_J_per_m2": "The energy to part the interface into two relaxed slabs, with the film still strained.", "shortest_distance_across_A": "The shortest distance between an atom of the substrate and one of the film.", "interface_dipole_eV": "How far joining raises the film's levels against the substrate's, from where a common vacuum level puts them.", "standard_errors": "Rough allowances for tied endings, a field in a slab, charge in r²SCAN's bands or a semimetal's gap on the k-mesh. They aren't statistical, and leave out the method's own error."}, "search": ["the learned potential PET-MAD, with D3's dispersion, relaxed 32 placings of 2 pairs of endings, and has a work of separation of 1.08 J/m² for this one", "InGaSb₂ ends, before relaxing and in one cell of its face, in InSb, GaSb at 2.2 Å", "PdS(100) is made neutral by a partly filled outer plane, and ends, before relaxing and in 2 cells of its face, in Pd₃, S₄ at 1.2 Å, Pd₂ at 1.6 Å, S₄ at 2.0 Å", "InGaSb₂'s indices are on its ordered cell's axes, and its (100) is the (110) face of its parent zincblende"], "other_endings": ["in the same DFT with InGaSb₂ ending in GaSb, InSb at 2.2 Å, which ranks 0.14 J/m² behind: valence offset −1.09 eV, conduction offset −0.32 eV, dipole +0.52 eV and work of separation 0.99 J/m², with a bare ionisation energy of 4.59 eV for InGaSb₂ and S–Ga nearest across (its joined cell's furthest atom, of Ga, moved 2.69 Å; less sure, for charge in r²SCAN's own bands, a rearranged joined cell and a rearranged bare slab)"], "bonding": "shortest distance across 2.45 Å (S–In, the film's atom first); contacts within 1.17 times their covalent radii and 0.7 Å of both atoms' shortest: S–In 5.9 per nm² at 2.45–2.82 Å, Pd–Sb 4.7 per nm² at 2.56–2.78 Å, Pd–In 4.7 per nm² at 2.60–3.26 Å", "structure": {"cell_A": [[0.0, 6.388, 0.0], [-13.334, 0.0, 0.0], [0.0, 0.0, 60.48]], "symbols": "Ga Sb In Sb Ga Sb In Sb Ga Sb In Sb Ga Sb In Sb Ga Sb In Sb Ga Sb In Sb Ga Sb In Sb Ga Sb In Sb Ga Sb In Sb Ga Sb In Sb Ga Sb In Sb Ga Sb In Sb Ga Sb In Sb Ga Sb In Sb Ga Sb In Sb Pd Pd Pd S S S S Pd Pd S S S S Pd Pd Pd Pd Pd Pd S S S S Pd Pd S S S S Pd Pd Pd Pd Pd Pd S S S S Pd Pd S S S S Pd Pd Pd Pd Pd Pd S S S S Pd Pd S S S S Pd Pd Pd Pd Pd Pd S S S S Pd Pd S S S S Pd Pd Pd Pd Pd Pd S S S S Pd Pd S S S S Pd Pd Pd Pd Pd Pd S S S S Pd Pd S S S S Pd Pd Pd Pd Pd Pd S S S S Pd Pd S S S S Pd Pd Pd", "substrate_atoms": 60, "positions_from_the_learned_potential_A": [[-6.67, 2.76, 8.01], [-8.89, 1.56, 7.15], [-8.89, 0.08, 9.58], [-6.67, 4.74, 9.74], [-6.67, 3.19, 11.91], [-8.89, 1.71, 11.91], [-8.89, 0.0, 14.13], [-6.67, 4.68, 14.13], [-6.67, 3.19, 16.35], [-8.89, 1.71, 16.35], [-8.89, 0.0, 18.57], [-6.67, 4.68, 18.57], [-6.67, 3.19, 20.8], [-8.89, 1.71, 20.8], [-8.9, 0.02, 23.02], [-6.72, 4.61, 23.01], [-6.63, 3.08, 25.23], [-8.99, 1.59, 25.37], [-7.92, 3.28, 28.73], [-6.64, 5.03, 27.03], [-2.23, 2.76, 8.01], [-4.45, 1.56, 7.15], [-4.44, 0.08, 9.58], [-2.22, 4.74, 9.74], [-2.22, 3.19, 11.91], [-4.44, 1.71, 11.91], [-4.44, 0.0, 14.13], [-2.22, 4.68, 14.13], [-2.22, 3.19, 16.35], [-4.44, 1.71, 16.35], [-4.44, 0.0, 18.57], [-2.22, 4.68, 18.57], [-2.22, 3.19, 20.8], [-4.44, 1.71, 20.8], [-4.47, 6.32, 23.04], [-2.15, 4.75, 22.95], [-2.28, 3.26, 25.12], [-4.4, 1.66, 25.36], [-4.23, 1.06, 28.16], [-2.36, 4.86, 27.2], [-11.11, 2.76, 8.01], [-0.0, 1.56, 7.15], [-13.33, 0.08, 9.58], [-11.11, 4.74, 9.74], [-11.11, 3.19, 11.91], [0.0, 1.71, 11.91], [0.0, 0.0, 14.13], [-11.11, 4.68, 14.13], [-11.11, 3.19, 16.35], [0.0, 1.71, 16.35], [0.0, 0.0, 18.57], [-11.11, 4.68, 18.57], [-11.11, 3.19, 20.8], [0.0, 1.71, 20.8], [-13.31, 0.21, 23.2], [-11.16, 4.77, 22.9], [-10.93, 3.42, 25.15], [-13.25, 1.97, 25.52], [-13.17, 6.27, 27.52], [-9.75, 5.41, 26.69], [-7.73, 2.36, 53.17], [-4.21, 2.51, 53.33], [-11.26, 2.51, 53.33], [-9.33, 4.01, 53.22], [-6.13, 4.01, 53.21], [-2.16, 3.92, 53.16], [-13.28, 3.93, 53.15], [-7.73, 5.84, 52.94], [-1.06, 5.97, 52.81], [-9.57, 0.96, 52.54], [-5.9, 0.96, 52.53], [-2.81, 0.95, 52.32], [-12.65, 0.96, 52.32], [-4.39, 6.1, 51.16], [-6.02, 2.92, 51.05], [-9.44, 2.92, 51.06], [-11.08, 6.1, 51.16], [-12.9, 2.91, 51.04], [-2.56, 2.91, 51.04], [-5.9, 4.93, 49.87], [-9.56, 4.92, 49.87], [-12.59, 4.93, 49.86], [-2.87, 4.93, 49.86], [-7.73, 6.33, 49.46], [-1.06, 6.34, 49.4], [-6.2, 1.7, 49.09], [-9.26, 1.7, 49.09], [-12.87, 1.7, 49.06], [-2.6, 1.7, 49.06], [-4.4, 4.6, 48.07], [-11.06, 4.6, 48.07], [-7.73, 2.95, 47.87], [-1.07, 2.95, 47.87], [-4.4, 1.3, 47.67], [-11.07, 1.3, 47.67], [-9.26, 4.18, 46.63], [-6.2, 4.19, 46.63], [-2.6, 4.18, 46.63], [-12.87, 4.19, 46.63], [-7.74, 5.94, 46.31], [-1.07, 5.94, 46.31], [-9.55, 0.98, 45.9], [-5.93, 0.98, 45.9], [-2.88, 0.98, 45.9], [-12.6, 0.98, 45.9], [-4.4, 6.15, 44.64], [-6.06, 2.95, 44.64], [-9.41, 2.95, 44.64], [-11.07, 6.15, 44.64], [-12.73, 2.95, 44.64], [-2.74, 2.95, 44.64], [-5.92, 4.93, 43.39], [-9.54, 4.93, 43.39], [-12.58, 4.93, 43.39], [-2.88, 4.93, 43.39], [-7.73, 6.35, 42.97], [-1.06, 6.35, 42.97], [-6.21, 1.72, 42.65], [-9.26, 1.72, 42.65], [-12.87, 1.72, 42.65], [-2.6, 1.72, 42.65], [-4.4, 4.6, 41.61], [-11.06, 4.6, 41.61], [-7.73, 2.95, 41.41], [-1.07, 2.95, 41.41], [-4.4, 1.3, 41.21], [-11.07, 1.3, 41.21], [-9.26, 4.18, 40.17], [-6.2, 4.19, 40.17], [-2.6, 4.18, 40.17], [-12.87, 4.19, 40.17], [-7.74, 5.94, 39.85], [-1.07, 5.94, 39.85], [-9.55, 0.98, 39.44], [-5.93, 0.98, 39.44], [-2.88, 0.98, 39.44], [-12.6, 0.98, 39.44], [-4.4, 6.15, 38.19], [-6.06, 2.95, 38.18], [-9.41, 2.95, 38.18], [-11.07, 6.15, 38.19], [-12.73, 2.95, 38.18], [-2.74, 2.95, 38.18], [-5.92, 4.93, 36.93], [-9.54, 4.93, 36.93], [-12.58, 4.93, 36.93], [-2.88, 4.93, 36.93], [-7.73, 6.35, 36.52], [-1.06, 6.35, 36.52], [-6.21, 1.72, 36.19], [-9.26, 1.72, 36.19], [-12.87, 1.72, 36.19], [-2.6, 1.72, 36.19], [-4.4, 4.6, 35.16], [-11.06, 4.6, 35.16], [-7.73, 2.95, 34.95], [-1.07, 2.95, 34.95], [-4.4, 1.3, 34.76], [-11.07, 1.3, 34.76], [-9.26, 4.18, 33.72], [-6.21, 4.2, 33.74], [-2.59, 4.21, 33.72], [-12.88, 4.19, 33.74], [-7.75, 5.95, 33.42], [-1.07, 5.97, 33.4], [-9.56, 0.96, 32.98], [-5.94, 1.0, 33.03], [-2.86, 1.06, 32.96], [-12.57, 0.97, 32.98], [-4.4, 6.23, 31.76], [-6.06, 2.98, 31.78], [-9.39, 2.93, 31.74], [-11.08, 6.13, 31.71], [-12.76, 2.96, 31.76], [-2.68, 3.06, 31.69], [-5.98, 4.97, 30.57], [-9.48, 4.89, 30.45], [-12.72, 4.94, 30.52], [-2.84, 5.09, 30.52], [-7.75, 0.05, 30.16], [-1.02, 0.18, 30.13], [-6.16, 1.72, 29.75], [-9.42, 1.64, 29.75], [-12.66, 1.76, 29.7], [-2.33, 2.03, 29.56], [-4.46, 4.87, 28.75], [-11.19, 5.11, 28.75], [-0.65, 3.31, 28.52]], "relaxed_positions_A": [[-6.67, 2.76, 8.01], [-8.89, 1.56, 7.15], [-8.89, 0.08, 9.58], [-6.67, 4.74, 9.74], [-6.67, 3.19, 11.91], [-8.89, 1.71, 11.91], [-8.89, 0.0, 14.13], [-6.67, 4.68, 14.13], [-6.67, 3.19, 16.35], [-8.89, 1.71, 16.35], [-8.89, 0.0, 18.57], [-6.67, 4.68, 18.57], [-6.67, 3.19, 20.8], [-8.89, 1.71, 20.8], [-8.9, 0.03, 23.03], [-6.73, 4.62, 23.02], [-6.67, 3.14, 25.26], [-9.04, 1.61, 25.38], [-7.92, 3.27, 28.73], [-6.65, 5.08, 27.09], [-2.23, 2.76, 8.01], [-4.45, 1.56, 7.15], [-4.44, 0.08, 9.58], [-2.22, 4.74, 9.74], [-2.22, 3.19, 11.91], [-4.44, 1.71, 11.91], [-4.44, 0.0, 14.13], [-2.22, 4.68, 14.13], [-2.22, 3.19, 16.35], [-4.44, 1.71, 16.35], [-4.44, 0.0, 18.57], [-2.22, 4.68, 18.57], [-2.22, 3.19, 20.8], [-4.44, 1.71, 20.8], [-4.48, 6.32, 23.07], [-2.16, 4.75, 22.95], [-2.3, 3.24, 25.11], [-4.45, 1.68, 25.36], [-4.22, 1.01, 28.14], [-2.33, 4.86, 27.18], [-11.11, 2.76, 8.01], [-0.0, 1.56, 7.15], [-13.33, 0.08, 9.58], [-11.11, 4.74, 9.74], [-11.11, 3.19, 11.91], [0.0, 1.71, 11.91], [0.0, 0.0, 14.13], [-11.11, 4.68, 14.13], [-11.11, 3.19, 16.35], [0.0, 1.71, 16.35], [0.0, 0.0, 18.57], [-11.11, 4.68, 18.57], [-11.11, 3.19, 20.8], [0.0, 1.71, 20.8], [-13.31, 0.2, 23.19], [-11.16, 4.77, 22.89], [-10.99, 3.46, 25.16], [-13.27, 1.95, 25.5], [-13.18, 6.31, 27.51], [-9.8, 5.41, 26.68], [-7.71, 2.34, 53.21], [-4.19, 2.49, 53.36], [-11.23, 2.5, 53.37], [-9.3, 4.0, 53.25], [-6.11, 4.0, 53.25], [-2.14, 3.91, 53.19], [-13.26, 3.91, 53.18], [-7.71, 5.83, 52.97], [-1.04, 5.96, 52.85], [-9.54, 0.94, 52.57], [-5.88, 0.94, 52.56], [-2.79, 0.94, 52.36], [-12.63, 0.95, 52.35], [-4.36, 6.09, 51.2], [-6.0, 2.91, 51.09], [-9.42, 2.91, 51.09], [-11.05, 6.09, 51.2], [-12.88, 2.9, 51.07], [-2.54, 2.89, 51.08], [-5.88, 4.91, 49.9], [-9.53, 4.91, 49.91], [-12.57, 4.92, 49.89], [-2.85, 4.92, 49.9], [-7.71, 6.32, 49.49], [-1.04, 6.33, 49.43], [-6.18, 1.69, 49.13], [-9.24, 1.68, 49.13], [-12.85, 1.69, 49.1], [-2.57, 1.68, 49.1], [-4.37, 4.59, 48.11], [-11.04, 4.59, 48.11], [-7.71, 2.94, 47.9], [-1.04, 2.94, 47.9], [-4.38, 1.29, 47.71], [-11.05, 1.29, 47.71], [-9.24, 4.17, 46.67], [-6.18, 4.17, 46.67], [-2.57, 4.17, 46.67], [-12.85, 4.17, 46.67], [-7.72, 5.93, 46.34], [-1.05, 5.93, 46.34], [-9.53, 0.97, 45.93], [-5.91, 0.97, 45.93], [-2.86, 0.97, 45.93], [-12.57, 0.97, 45.93], [-4.38, 6.13, 44.68], [-6.04, 2.94, 44.68], [-9.38, 2.94, 44.68], [-11.04, 6.13, 44.68], [-12.7, 2.94, 44.68], [-2.71, 2.94, 44.68], [-5.89, 4.91, 43.42], [-9.52, 4.91, 43.42], [-12.56, 4.91, 43.42], [-2.85, 4.91, 43.42], [-7.71, 6.33, 43.01], [-1.04, 6.33, 43.01], [-6.18, 1.71, 42.69], [-9.24, 1.7, 42.69], [-12.85, 1.71, 42.69], [-2.57, 1.7, 42.69], [-4.37, 4.59, 41.65], [-11.04, 4.59, 41.65], [-7.71, 2.94, 41.44], [-1.04, 2.94, 41.44], [-4.38, 1.29, 41.25], [-11.05, 1.29, 41.25], [-9.24, 4.17, 40.21], [-6.18, 4.17, 40.21], [-2.57, 4.17, 40.21], [-12.85, 4.17, 40.21], [-7.72, 5.93, 39.88], [-1.05, 5.93, 39.88], [-9.53, 0.97, 39.47], [-5.91, 0.97, 39.47], [-2.86, 0.97, 39.47], [-12.57, 0.97, 39.47], [-4.38, 6.13, 38.22], [-6.04, 2.94, 38.22], [-9.38, 2.94, 38.22], [-11.04, 6.13, 38.22], [-12.7, 2.94, 38.22], [-2.71, 2.94, 38.22], [-5.89, 4.91, 36.96], [-9.52, 4.91, 36.97], [-12.56, 4.91, 36.96], [-2.85, 4.91, 36.97], [-7.71, 6.33, 36.55], [-1.04, 6.33, 36.55], [-6.18, 1.71, 36.23], [-9.24, 1.7, 36.23], [-12.85, 1.71, 36.23], [-2.57, 1.7, 36.23], [-4.37, 4.59, 35.19], [-11.04, 4.59, 35.19], [-7.71, 2.94, 34.99], [-1.04, 2.94, 34.99], [-4.38, 1.29, 34.79], [-11.05, 1.29, 34.79], [-9.24, 4.17, 33.75], [-6.19, 4.18, 33.77], [-2.57, 4.2, 33.76], [-12.86, 4.19, 33.78], [-7.72, 5.94, 33.44], [-1.04, 5.96, 33.44], [-9.53, 0.95, 33.01], [-5.91, 1.0, 33.04], [-2.83, 1.05, 32.99], [-12.55, 0.96, 33.01], [-4.36, 6.22, 31.77], [-6.02, 2.97, 31.79], [-9.37, 2.93, 31.77], [-11.06, 6.11, 31.72], [-12.76, 2.96, 31.81], [-2.65, 3.06, 31.73], [-5.93, 4.96, 30.58], [-9.47, 4.88, 30.45], [-12.72, 4.94, 30.59], [-2.8, 5.06, 30.54], [-7.72, 0.04, 30.19], [-1.01, 0.18, 30.16], [-6.14, 1.72, 29.75], [-9.4, 1.62, 29.78], [-12.64, 1.78, 29.76], [-2.33, 2.01, 29.57], [-4.42, 4.84, 28.74], [-11.25, 5.08, 28.76], [-0.64, 3.31, 28.53]], "largest_force_eV_per_A": 0.015}, "notes_on_the_results": {"warnings": ["r²SCAN inverts InGaSb₂'s bands, at least with spin–orbit coupling, so its shifts are those of its p and s levels at Γ, which were told apart once beforehand. Its edges are less sure for that.", "PdS's bare levels, and so the dipole, are those of its partly filled plane, and may be far from a real surface's. So may the line-up, where the crystals hardly bond.", "In r²SCAN's narrower gaps the two crystals' bands overlap, so charge that passes between them may make the offsets too small.", "The joined cell has rearranged, moving an atom of In in InGaSb₂ by 3.6 Å, and another search could end elsewhere.", "The crystals have begun to react or mix, and the values include that. These atoms have lost at least half of their shortest bonds to their own crystal, and are bonded to the other: 1 Sb of InGaSb₂ (from In to Pd).", "Alone, the slab of PdS has rearranged, moving an atom of Pd by 1.5 Å. Its bare levels are that slab's, and the work is measured against it."]}, "run_times": ["structure search with the learned potential PET-MAD and D3 (188 atoms): 417 s on 16 vCPUs (AMD EPYC).", "r²SCAN+rVV10 potentials and edges of a bulk crystal in our DFT code, 2 runs (4 to 16 atoms): 4 to 8 s each on 16 vCPUs (AMD EPYC, Intel Xeon).", "HSE06 band edges of a bulk crystal in our DFT code, 2 runs (4 to 16 atoms): 6 to 10 s each on 16 vCPUs (AMD EPYC).", "r²SCAN+rVV10 relaxation of a slab in our DFT code, 5 runs (60 to 188 atoms): 131 to 2,696 s each on 16 vCPUs (Intel Xeon).", "r²SCAN+rVV10 single point of a slab in our DFT code, 5 runs (60 to 188 atoms): 58 to 768 s each on 16 vCPUs (Intel Xeon)."]}